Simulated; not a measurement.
{"property": "nucleation of a metal on a surface: a small cluster, flat against heaped", "metal": "Re", "atoms": 5, "substrate": "bare θ-TaN(0001), ending in Ta", "series": ["Re clusters on bare θ-TaN(0001), ending in Ta, by the number of atoms", "Clusters of 5 atoms on bare θ-TaN(0001), ending in Ta, by the metal", "Clusters of 5 Re atoms, by the substrate"], "slab": "The slab was cut from the bulk crystal, with 7 atomic layers, and Ta outermost on both sides. The lowest 3 are held at the bulk's places. Its cell has 84 atoms. θ-TaN has the structure of WC, and isn't the usual hexagonal phase, ε. Barrier films are mostly cubic or amorphous.", "method": "Plane-wave PAW DFT, with a dipole correction, a 3×3 k-mesh and 0.15 eV of Gaussian smearing, from which the energies are extrapolated to none. PBEsol (cutoff 510 eV) chose the structures. r²SCAN+rVV10 (510 eV) and RPBE (510 eV) relaxed those again wherever they give a value, with no wider search. All are on r²SCAN+rVV10's lattice. In the DFT code each final energy had a search for lower electronic states with collinear spins, which doesn't try every magnetic order. There is no spin–orbit, zero-point or thermal term, and no vibrations were calculated. The free atom is in each method's lowest state, which needn't be the real atom's.", "search": "The learned potentials PET-MAD-S v1.6.0 and PET-OMat-S v1.0.0 (with D3) and a third one relaxed 470 random, grown and altered starts, and any that split or came within 4.3 Å of its periodic image was dropped. PBEsol at 450 eV on a 2×2 k-mesh shifted off Γ began to relax 20 of their low structures, and went on with 5, of which 2 had the full settings. A potential also chose some of the relaxations' steps, but every structure here ends on DFT's own forces (at most 0.06 eV/Å, or 0.08 in the other relaxed methods).", "definitions": "A cluster is heaped if an atom sits on top of others, or stands over 1.2 Å above one and clearly further from the slab, so an upright one counts. Any other is called flat, and can be tilted, puckered or even three-dimensional. Either may be a saddle. One under which a bond of the slab has parted counts apart, as reacted. Reactions, alloying and defects weren't searched for. But for their difference, the energies are of the lower of flat and heaped, and a positive binding is a gain.", "known_errors": "This method missed our own marks against measurements. In r²SCAN+rVV10, dimers' binding on metals had a median error of 47% (0.09 eV; always guessing the measured median gives 34%), too strong in 6 of 14, with the right sign in 10 of 11 changes over 0.1 eV. Lone atoms' binding, nearly all on metals, had a median error of 26% (0.53 eV; always guessing the measured median gives 15%), too strong in 21 of 26, with the right sign in 48 of 62 changes over 0.1 eV. Whether the flat cluster of six is the lower gave the observed wetting in 50 of 59 pairs, and wrongly said 'wets' in 9 and 'does not wet' in 0, while guessing that metals alone are wetted gets 50. No nitride, silica or passivated face was among these. A search of twice the effort from another seed, on 25 random pairs of this sort, ended over 0.1 eV lower for 8 of 129 structures and as much higher for 1 (by at most 1.2 eV, or 11% of that one's binding against free atoms). It found 6 forms that the first hadn't, and missed 3. With a denser mesh (and a metal one layer thicker) or a wider sheet, the binding per atom of 12 clusters of four against free atoms moved by at most 0.09 eV (2%). Heaped less flat moved by at most 0.11 eV (10% of its mean size), but for one case whose new search missed the lowest heap, by 2.0 eV.", "doubts": ["Some of these results are doubtful; see the notes after them."], "energies_eV": {"heaped less flat, for the whole cluster (positive if flat is lower)": {"PBEsol": 1.6, "r²SCAN+rVV10": 1.81, "RPBE": 1.5}, "binding per atom, against lone adatoms": {"PBEsol": 0.25, "r²SCAN+rVV10": 0.17, "RPBE": 0.07}, "binding of the last atom, against a lone adatom": {"PBEsol": 0.26, "r²SCAN+rVV10": 0.15, "RPBE": 0.06}, "energy per atom over the bulk metal": {"PBEsol": 0.92, "r²SCAN+rVV10": 0.84, "RPBE": 0.73}, "binding per atom, against free atoms": {"PBEsol": 7.87, "r²SCAN+rVV10": 7.12, "RPBE": 6.32}, "binding against two clusters, of 3 and 2 atoms": {"PBEsol": 1.05, "r²SCAN+rVV10": 0.78, "RPBE": 0.61}}, "agreement_on_the_sign": {"heaped less flat, for the whole cluster (positive if flat is lower)": "all 3 methods agree", "binding per atom, against lone adatoms": "all 3 methods agree"}, "structures_in_PBEsol": {"surface_cell_ang": [[10.15, 0.0], [-5.07, 8.79]], "flat": {"shape": "planar", "raised_atoms": 0, "distances_between_neighbours_ang": [2.44, 2.46, 2.49, 2.49, 2.53], "each_atom's_nearest_in_the_slab_ang": ["Ta 2.53, Ta 2.53, Ta 2.60", "Ta 2.59, Ta 2.68", "Ta 2.49, Ta 2.64", "Ta 2.49, Ta 2.68", "Ta 2.55, Ta 2.56"], "heights_over_the_clean_slab's_highest_atom_but_H_ang": [1.97, 2.11, 2.06, 2.1, 2.03], "largest_move_of_a_slab_atom_but_H_ang": 0.15, "bader_charge_e": -2.66, "atoms'_Hirshfeld_moments_muB": [0.0, 0.0, 0.0, 0.0, 0.0], "moment_of_the_cell_muB": 0.0, "work_function_eV": 4.23, "binding_within_the_cluster_lifted_off_and_frozen_eV": 16.31, "binding_of_that_frozen_cluster_to_the_slab_eV": 23.04, "distance_to_its_periodic_image_ang": 4.4, "atoms_from_its_middle_ang": ["Re 3.28 -0.20 -0.09", "Re 0.84 0.47 0.06", "Re -0.39 -1.69 0.00", "Re -1.28 1.79 0.05", "Re -2.45 -0.37 -0.02"], "nearest_slab_atoms_ang": ["Ta -0.17 2.60 -2.02", "Ta -0.32 -0.35 -2.10", "Ta 4.89 -0.38 -2.02", "Ta 2.36 1.13 -2.04", "Ta -2.76 -1.90 -2.05", "Ta -2.78 1.13 -2.07", "Ta 2.30 -1.77 -1.91", "Ta -0.21 -3.33 -2.05", "Ta -2.75 4.04 -2.01", "N 3.18 -0.36 -3.48"]}, "heaped": {"shape": "three-dimensional", "raised_atoms": 1, "distances_between_neighbours_ang": [2.41, 2.41, 2.41, 2.49, 2.49, 2.56, 2.57, 2.57], "each_atom's_nearest_in_the_slab_ang": ["Ta 3.72", "Ta 2.69, Ta 2.69, Ta 2.82", "Ta 2.64, Ta 2.64, Ta 2.72", "Ta 2.53, Ta 2.67", "Ta 2.53, Ta 2.67"], "heights_over_the_clean_slab's_highest_atom_but_H_ang": [3.78, 2.16, 2.09, 2.1, 2.1], "largest_move_of_a_slab_atom_but_H_ang": 0.12, "bader_charge_e": -1.79, "atoms'_Hirshfeld_moments_muB": [0.0, 0.0, 0.0, 0.0, 0.0], "moment_of_the_cell_muB": 0.0, "work_function_eV": 4.21, "binding_within_the_cluster_lifted_off_and_frozen_eV": 19.95, "binding_of_that_frozen_cluster_to_the_slab_eV": 17.8, "distance_to_its_periodic_image_ang": 6.5, "atoms_from_its_middle_ang": ["Re -0.04 0.07 1.34", "Re -0.93 1.61 -0.29", "Re 0.92 -1.59 -0.36", "Re -1.47 -0.91 -0.34", "Re 1.52 0.82 -0.34"], "nearest_slab_atoms_ang": ["Ta -2.63 -1.42 -2.53", "Ta 2.55 1.57 -2.53", "Ta -0.09 -2.90 -2.41", "Ta 2.56 -1.38 -2.41", "Ta 0.01 -0.02 -2.38", "Ta -2.59 1.49 -2.41", "Ta 0.00 2.98 -2.41"]}}, "lone_adatom": {"binding_against_the_free_atom_eV": {"PBEsol": 7.62, "r²SCAN+rVV10": 6.94, "RPBE": 6.25}, "in_PBEsol": {"each_atom's_nearest_in_the_slab_ang": ["Ta 2.50, Ta 2.50, Ta 2.50"], "heights_over_the_clean_slab's_highest_atom_but_H_ang": [1.85], "largest_move_of_a_slab_atom_but_H_ang": 0.03, "bader_charge_e": -0.76, "atoms'_Hirshfeld_moments_muB": [0.0], "moment_of_the_cell_muB": 0.0, "work_function_eV": 4.68}}, "free_atom's_unpaired_electrons": {"PBEsol": 5.0, "r²SCAN+rVV10": 5.0, "RPBE": 5.0}, "bulk_metal_cohesive_energy_eV": {"PBEsol": 8.79, "r²SCAN+rVV10": 7.96, "RPBE": 7.05}, "clean_slab_in_PBEsol": {"work_function_eV": 5.13}, "other_runs": "Those of the lone adatom, the clean slab and the other references are in this pair's record of two atoms, and each smaller cluster's in its own.", "notes_on_the_results": {"doubts": ["With 5 Re a learned potential gave a lower structure that came too near its periodic image, such as an endless chain, so a larger cell may hold a lower and longer shape.", "The program questioned the state or energy of the flat cluster in r²SCAN+rVV10 (unconfirmed_state), the heaped cluster in r²SCAN+rVV10 (unconfirmed_state) and the clean slab in r²SCAN+rVV10 (lower_energy_magnetic_state, unconfirmed_state).", "The clean slab is magnetic in r²SCAN+rVV10, which may be an artefact, and the energies there include whatever of that magnetism the metal quenches."]}, "run_times": ["relaxations with a learned potential, and not DFT, 5 runs (89 atoms): 1 to 21 s each on one shared H100.", "search for a cluster's structures on the learned potential PET-MAD-S v1.6.0 (89 atoms): 430 s on 8 vCPUs (Intel Xeon).", "search for a cluster's structures on the learned potential PET-OMat-S v1.0.0 (89 atoms): 613 s on 8 vCPUs (AMD EPYC).", "PBEsol points of a first look at a cluster, in the DFT code, 10 runs (89 atoms): 277 to 1,186 s each on 8 vCPUs (AMD EPYC, AMD EPYC 9755, Intel Xeon).", "PBEsol points of a first look at a cluster (first steps chosen on PET-MAD-S v1.6.0, corrected to them), in the DFT code, 5 runs (89 atoms): 261 to 510 s each on 8 vCPUs (AMD EPYC, AMD EPYC 9755).", "PBEsol points of a first look at a cluster (first steps chosen on PET-OMat-S v1.0.0, corrected to them), in the DFT code, 5 runs (89 atoms): 265 to 554 s each on 8 vCPUs (AMD EPYC, AMD EPYC 9755, Intel Xeon).", "PBEsol points that relax a cluster (first steps chosen on PET-OMat-S v1.0.0, corrected to them), in the DFT code (89 atoms): 184 s on 8 vCPUs (AMD EPYC).", "PBEsol points that relax a cluster (first steps chosen on PET-MAD-S v1.6.0, corrected to them), in the DFT code, 2 runs (89 atoms): 242 to 259 s each on 8 vCPUs (AMD EPYC, Intel Xeon).", "PBEsol points that relax a cluster, with the search for lower states (first steps chosen on PET-OMat-S v1.0.0, corrected to them), in the DFT code (89 atoms): 806 s on 16 vCPUs (Intel Xeon).", "PBEsol points that relax a cluster, with the search for lower states, in the DFT code (89 atoms): 637 s on 16 vCPUs (AMD EPYC).", "r²SCAN+rVV10 points that relax a cluster, with the search for lower states (first steps chosen on PET-OMat-S v1.0.0, corrected to them), in the DFT code (89 atoms): 3,128 s on 16 vCPUs (AMD EPYC).", "RPBE points that relax a cluster, with the search for lower states (first steps chosen on PET-OMat-S v1.0.0, corrected to them), in the DFT code (89 atoms): 770 s on 16 vCPUs (AMD EPYC).", "PBEsol single points of a cluster lifted off its slab, with the search for lower states, in the DFT code, 2 runs (5 atoms): 106 to 245 s each on 8 vCPUs (AMD EPYC 9755, Intel Xeon).", "r²SCAN+rVV10 points that relax a cluster, with the search for lower states, in the DFT code (89 atoms): 7,442 s on 16 vCPUs (Intel Xeon).", "RPBE points that relax a cluster, with the search for lower states, in the DFT code (89 atoms): 844 s on 16 vCPUs (AMD EPYC)."]}